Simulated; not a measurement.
{"formula": "LaEu2Rh", "space_group": "Cmcm", "property": "plasma frequency and Fermi velocity", "method": {"name": "r²SCAN", "program": "The DFT code and BoltzTraP2 26.3.1", "known_error": "In our tests on 28 metals, its plasma frequencies missed the measured ones by 13% in the median and were mostly too high, most of all in the magnets Fe and FeSn, at 1.7 and 2.6 times the measured."}, "notes": ["BoltzTraP2 interpolated the bands from 480 irreducible k-points. The sums over the Fermi surface are at 300 K, without spin–orbit coupling. The plasma frequency is Drude's, unscreened. All electrons are taken to have one mean free path λ, which isn't calculated. Correlations that make electrons heavier are left out.", "These are the figures of the magnetic order that is given, and can change much with that order.", "The remaining notes are on the crystal's structure and ground state.", "r²SCAN puts Eu's filled 4f levels too high, which narrows the gap of a compound of divalent Eu or closes it, and its volume can be 5% too small.", "r²SCAN can choose the wrong magnetic order in a metal."], "structure": {"cell": {"a": 3.995, "b": 13.148, "c": 9.926}, "sites": [["La", "4c", 0, 0.0859, 0.25], ["Eu", "8f", 0, 0.3513, 0.0733], ["Rh", "4c", 0, 0.7225, 0.25]], "relaxed_in": "r²SCAN", "starting_structure": "a guess, made by putting other elements into another crystal's structure, and relaxing or resizing it with learned potentials"}, "values": {"plasma_frequency_eV": 1.3, "rms_fermi_velocity_1e5_m_per_s": 2.01, "resistivity_times_mean_free_path_1e-16_ohm_m2": 63.2, "lowest_plasma_frequency_eV": 1.16, "highest_plasma_frequency_eV": 1.48, "resistivity_times_mean_free_path_along_best_axis_1e-16_ohm_m2": 49.4, "resistivity_times_mean_free_path_along_worst_axis_1e-16_ohm_m2": 79.7}, "ground_state": {"method": "r²SCAN", "program": "dft", "energy_above_hull_meV_per_atom": 0, "magnetic_order": "antiferromagnetic"}, "notes_on_the_results": {"notes": ["The plasma frequency is 1.48 eV along c, 1.24 along a and 1.16 along b, with a root mean square of 1.30. On their own k-mesh, these sums have 0.52 states per eV and atom at the Fermi level.", "The resistivity times λ is 49.4 × 10⁻¹⁶ Ω m² along c, 68.0 along a and 79.7 along b, with a harmonic mean of 63.2."]}, "run_times": {"this_property": ["r²SCAN single point with band energies, 11 runs (16 atoms, 168 k-points, spin-polarised): from 55 s (bands at 240 k-points) to 7.7 min (bands at 160 k-points) on 16 vCPUs, summing to 34 min.", "BoltzTraP2, band interpolation and Boltzmann transport, 4 runs (16 atoms): from 3 s (52 bands, 36 irreducible k-points) to 8 s (56 bands, 480 irreducible k-points) on 4 vCPUs (AMD EPYC), summing to 20 s.", "Together these used 9.0 vCPU-hours."]}}